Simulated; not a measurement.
{"series": "Diffusion of Zn in place of Al, with one Al vacancy, along grain boundaries of CuAl2 (θ phase)", "what_changes": "the boundary", "about": "These values are gathered from the members' own records, and the series may have further members that aren't given here. A pair of members is compared in the methods that have both. The methods disagree on it if two put it in opposite orders, each by more than any stated margin, and it's otherwise too close to tell if one is within that margin. Signs are counted likewise. A percentage is null where the mean size is within the margin. Agreement between methods doesn't show that they're right.", "quantities": [{"quantity": "migration barrier in the easiest direction, in eV", "methods_and_checks": ["r²SCAN forms and saddles in the DFT code, from a learned potential's search, with the other methods as single points on those structures, scaled to their own lattices. They're at 0 K, with one defect in a small periodic cell. Each migration barrier counts from the lowest state in its own cell, so a boundary that binds the mover can have a higher one than the crystal and still carry more. A migration barrier leaves out the cost of forming the defect. Antisites weren't sought beside a guest, while one of the host's own defects stands for any small group that was found with that atom less or more. Too few measurements could be compared to pass or fail our migration barriers in conducting compounds. The mean error of r²SCAN was 1.56 eV for 3 loosely measured activation energies of guests in films of TiN (205% of their size, with all of ours too high). Such measurements disagree widely, and a film may have open gaps between its grains."], "members": [{"member": "(112)[1-10] symmetric tilt boundary", "note": "At the boundary its lowest form is Cu on Al and an empty site of Cu, which in r²SCAN is 0.27 eV under the lowest listed one with no antisite. For Zn in place of Al, with one Al vacancy, at the boundary: its lowest form has an atom on another element's site, and might come apart. Such forms weren't sought systematically, so other cells may have one that was missed. In r²SCAN, at the relaxations' settings, it lies 0.20 eV under the lowest relaxed form with none, from which its barriers would be that much lower. The relaxed hops of its routes don't pass that form, so its barriers assume equilibrium between the forms, and leaving it may take more. At the boundary a lone Al vacancy's lowest form has antisites in r²SCAN. Those weren't sought systematically beside the guest, so the pair may be only metastable, and its values don't compare with that vacancy's.", "r²SCAN": 1.19, "PBEsol": 1.17, "RPBE": 1.05}, {"member": "Σ5 (310)[001] symmetric tilt boundary", "r²SCAN": 1.06, "PBEsol": 1.06, "RPBE": 0.88}, {"member": "(211) twin boundary", "note": "At the boundary a lone Al vacancy's lowest form has antisites in r²SCAN. Those weren't sought systematically beside the guest, so the pair may be only metastable, and its values don't compare with that vacancy's.", "r²SCAN": 0.73, "PBEsol": 0.69, "RPBE": 0.62}], "agreement": {"margin": 0.05, "all methods": {"on_each_member's_sign": {"agree": 3, "disagree": 0}, "on_each_pair's_order": {"agree": 3, "disagree": 0}}, "PBEsol against r²SCAN": {"on_each_member's_sign": {"agree": 3, "disagree": 0}, "on_each_pair's_order": {"agree": 3, "disagree": 0}, "mean_difference": -0.02, "mean_absolute_difference_as_percent_of_the_mean_size": 2.0, "mean_absolute_difference_in_changes_between_members_as_percent_of_their_mean_size": 8.7}, "RPBE against r²SCAN": {"on_each_member's_sign": {"agree": 3, "disagree": 0}, "on_each_pair's_order": {"agree": 3, "disagree": 0}, "mean_difference": -0.143, "mean_absolute_difference_as_percent_of_the_mean_size": 14.4, "mean_absolute_difference_in_changes_between_members_as_percent_of_their_mean_size": 15.2}}}, {"quantity": "segregation energy of the lowest state, in eV (negative where it's bound)", "methods_and_checks": ["r²SCAN forms and saddles in the DFT code, from a learned potential's search, with the other methods as single points on those structures, scaled to their own lattices. They're at 0 K, with one defect in a small periodic cell. Each migration barrier counts from the lowest state in its own cell, so a boundary that binds the mover can have a higher one than the crystal and still carry more. A migration barrier leaves out the cost of forming the defect. Antisites weren't sought beside a guest, while one of the host's own defects stands for any small group that was found with that atom less or more. Too few measurements could be compared to pass or fail our migration barriers in conducting compounds. The mean error of r²SCAN was 1.56 eV for 3 loosely measured activation energies of guests in films of TiN (205% of their size, with all of ours too high). Such measurements disagree widely, and a film may have open gaps between its grains. "], "members": [{"member": "(112)[1-10] symmetric tilt boundary", "note": "At the boundary its lowest form is Cu on Al and an empty site of Cu, which in r²SCAN is 0.27 eV under the lowest listed one with no antisite. For Zn in place of Al, with one Al vacancy, at the boundary: its lowest form has an atom on another element's site, and might come apart. Such forms weren't sought systematically, so other cells may have one that was missed. In r²SCAN, at the relaxations' settings, it lies 0.20 eV under the lowest relaxed form with none, from which its barriers would be that much lower. The relaxed hops of its routes don't pass that form, so its barriers assume equilibrium between the forms, and leaving it may take more. At the boundary a lone Al vacancy's lowest form has antisites in r²SCAN. Those weren't sought systematically beside the guest, so the pair may be only metastable, and its values don't compare with that vacancy's.", "r²SCAN": -1.18, "PBEsol": -1.31, "RPBE": -1.05}, {"member": "Σ5 (310)[001] symmetric tilt boundary", "r²SCAN": -0.92, "PBEsol": -0.97, "RPBE": -0.78}, {"member": "(211) twin boundary", "note": "At the boundary a lone Al vacancy's lowest form has antisites in r²SCAN. Those weren't sought systematically beside the guest, so the pair may be only metastable, and its values don't compare with that vacancy's.", "r²SCAN": -0.63, "PBEsol": -0.65, "RPBE": -0.5}], "agreement": {"margin": 0.05, "all methods": {"on_each_member's_sign": {"agree": 3, "disagree": 0}, "on_each_pair's_order": {"agree": 3, "disagree": 0}}, "PBEsol against r²SCAN": {"on_each_member's_sign": {"agree": 3, "disagree": 0}, "on_each_pair's_order": {"agree": 3, "disagree": 0}, "mean_difference": -0.0667, "mean_absolute_difference_as_percent_of_the_mean_size": 7.3, "mean_absolute_difference_in_changes_between_members_as_percent_of_their_mean_size": 20.0}, "RPBE against r²SCAN": {"on_each_member's_sign": {"agree": 3, "disagree": 0}, "on_each_pair's_order": {"agree": 3, "disagree": 0}, "mean_difference": 0.133, "mean_absolute_difference_as_percent_of_the_mean_size": 14.7, "mean_absolute_difference_in_changes_between_members_as_percent_of_their_mean_size": 1.8}}}, {"quantity": "migration barrier in the easiest direction less the perfect crystal's, in eV", "methods_and_checks": ["r²SCAN forms and saddles in the DFT code, from a learned potential's search, with the other methods as single points on those structures, scaled to their own lattices. They're at 0 K, with one defect in a small periodic cell. Each migration barrier counts from the lowest state in its own cell, so a boundary that binds the mover can have a higher one than the crystal and still carry more. A migration barrier leaves out the cost of forming the defect. Antisites weren't sought beside a guest, while one of the host's own defects stands for any small group that was found with that atom less or more. Too few measurements could be compared to pass or fail our migration barriers in conducting compounds. The mean error of r²SCAN was 1.56 eV for 3 loosely measured activation energies of guests in films of TiN (205% of their size, with all of ours too high). Such measurements disagree widely, and a film may have open gaps between its grains."], "members": [{"member": "(112)[1-10] symmetric tilt boundary", "note": "At the boundary its lowest form is Cu on Al and an empty site of Cu, which in r²SCAN is 0.27 eV under the lowest listed one with no antisite. For Zn in place of Al, with one Al vacancy, at the boundary: its lowest form has an atom on another element's site, and might come apart. Such forms weren't sought systematically, so other cells may have one that was missed. In r²SCAN, at the relaxations' settings, it lies 0.20 eV under the lowest relaxed form with none, from which its barriers would be that much lower. The relaxed hops of its routes don't pass that form, so its barriers assume equilibrium between the forms, and leaving it may take more. At the boundary a lone Al vacancy's lowest form has antisites in r²SCAN. Those weren't sought systematically beside the guest, so the pair may be only metastable, and its values don't compare with that vacancy's.", "r²SCAN": 0.5, "PBEsol": 0.56, "RPBE": 0.39}, {"member": "Σ5 (310)[001] symmetric tilt boundary", "r²SCAN": 0.37, "PBEsol": 0.44, "RPBE": 0.22}, {"member": "(211) twin boundary", "note": "At the boundary a lone Al vacancy's lowest form has antisites in r²SCAN. Those weren't sought systematically beside the guest, so the pair may be only metastable, and its values don't compare with that vacancy's.", "r²SCAN": 0.04, "PBEsol": 0.07, "RPBE": -0.04}], "agreement": {"margin": 0.05, "all methods": {"on_each_member's_sign": {"agree": 2, "disagree": 0, "too_close_to_tell": 1}, "on_each_pair's_order": {"agree": 3, "disagree": 0}}, "PBEsol against r²SCAN": {"on_each_member's_sign": {"agree": 2, "disagree": 0, "too_close_to_tell": 1}, "on_each_pair's_order": {"agree": 3, "disagree": 0}, "mean_difference": 0.0533, "mean_absolute_difference_as_percent_of_the_mean_size": 17.6, "mean_absolute_difference_in_changes_between_members_as_percent_of_their_mean_size": 8.7}, "RPBE against r²SCAN": {"on_each_member's_sign": {"agree": 2, "disagree": 0, "too_close_to_tell": 1}, "on_each_pair's_order": {"agree": 3, "disagree": 0}, "mean_difference": -0.113, "mean_absolute_difference_as_percent_of_the_mean_size": 37.4, "mean_absolute_difference_in_changes_between_members_as_percent_of_their_mean_size": 15.2}}}, {"quantity": "activation energy of that mover's dilute flux in the easiest direction less the perfect crystal's, in eV (with the segregation energy counted)", "methods_and_checks": ["r²SCAN forms and saddles in the DFT code, from a learned potential's search, with the other methods as single points on those structures, scaled to their own lattices. They're at 0 K, with one defect in a small periodic cell. Each migration barrier counts from the lowest state in its own cell, so a boundary that binds the mover can have a higher one than the crystal and still carry more. A migration barrier leaves out the cost of forming the defect. Antisites weren't sought beside a guest, while one of the host's own defects stands for any small group that was found with that atom less or more. Too few measurements could be compared to pass or fail our migration barriers in conducting compounds. The mean error of r²SCAN was 1.56 eV for 3 loosely measured activation energies of guests in films of TiN (205% of their size, with all of ours too high). Such measurements disagree widely, and a film may have open gaps between its grains. "], "members": [{"member": "(112)[1-10] symmetric tilt boundary", "note": "At the boundary its lowest form is Cu on Al and an empty site of Cu, which in r²SCAN is 0.27 eV under the lowest listed one with no antisite. For Zn in place of Al, with one Al vacancy, at the boundary: its lowest form has an atom on another element's site, and might come apart. Such forms weren't sought systematically, so other cells may have one that was missed. In r²SCAN, at the relaxations' settings, it lies 0.20 eV under the lowest relaxed form with none, from which its barriers would be that much lower. The relaxed hops of its routes don't pass that form, so its barriers assume equilibrium between the forms, and leaving it may take more. At the boundary a lone Al vacancy's lowest form has antisites in r²SCAN. Those weren't sought systematically beside the guest, so the pair may be only metastable, and its values don't compare with that vacancy's.", "r²SCAN": -0.67, "PBEsol": -0.75, "RPBE": -0.66}, {"member": "Σ5 (310)[001] symmetric tilt boundary", "r²SCAN": -0.55, "PBEsol": -0.54, "RPBE": -0.56}, {"member": "(211) twin boundary", "note": "At the boundary a lone Al vacancy's lowest form has antisites in r²SCAN. Those weren't sought systematically beside the guest, so the pair may be only metastable, and its values don't compare with that vacancy's.", "r²SCAN": -0.6, "PBEsol": -0.58, "RPBE": -0.53}], "agreement": {"margin": 0.05, "all methods": {"on_each_member's_sign": {"agree": 3, "disagree": 0}, "on_each_pair's_order": {"agree": 2, "disagree": 0, "too_close_to_tell": 1}}, "PBEsol against r²SCAN": {"on_each_member's_sign": {"agree": 3, "disagree": 0}, "on_each_pair's_order": {"agree": 2, "disagree": 0, "too_close_to_tell": 1}, "mean_difference": -0.0167, "mean_absolute_difference_as_percent_of_the_mean_size": 6.0, "mean_absolute_difference_in_changes_between_members_as_percent_of_their_mean_size": 83.3}, "RPBE against r²SCAN": {"on_each_member's_sign": {"agree": 3, "disagree": 0}, "on_each_pair's_order": {"agree": 2, "disagree": 0, "too_close_to_tell": 1}, "mean_difference": 0.0233, "mean_absolute_difference_as_percent_of_the_mean_size": 4.9, "mean_absolute_difference_in_changes_between_members_as_percent_of_their_mean_size": 66.7}}}]}